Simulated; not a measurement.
{"property": "nucleation of a metal on a surface: a small cluster, flat against heaped", "metal": "Cu", "atoms": 3, "substrate": "hydroxylated α-Al₂O₃(0001), with 15.3 bridging OH per nm²", "series": ["Cu clusters on hydroxylated α-Al₂O₃(0001), with 15.3 bridging OH per nm², by the number of atoms", "Clusters of 3 atoms on hydroxylated α-Al₂O₃(0001), with 15.3 bridging OH per nm², by the metal", "Clusters of 3 Cu atoms, by the substrate"], "slab": "The slab was cut from the bulk crystal, with 4 Al–O₃–Al layers, of which the lowest is held. Each outer Al was replaced by three H. Its back is bare and relaxed. Its cell has 154 atoms.", "method": "Plane-wave PAW DFT, with a dipole correction, a 2×2 k-mesh and 0.03 eV of Gaussian smearing, from which the energies are extrapolated to none. r²SCAN+rVV10 (cutoff 570 eV) chose the structures. PBEsol (510 eV) and rev-vdW-DF2 (510 eV) relaxed those again wherever they give a value, with no wider search. All are on r²SCAN+rVV10's lattice. In the DFT code each final energy had a search for lower electronic states with collinear spins, which doesn't try every magnetic order. There is no spin–orbit, zero-point or thermal term, and no vibrations were calculated. The free atom is in each method's lowest state, which needn't be the real atom's.", "search": "The learned potentials PET-MAD-S v1.6.0 and PET-OMat-S v1.0.0 (with D3) and a third one relaxed 406 random, grown and altered starts, and any that split or came within 4.3 Å of its periodic image was dropped. r²SCAN+rVV10 at 450 eV on a 1×1 k-mesh shifted off Γ began to relax 13 of their low structures, and went on with 4, of which 2 had the full settings. A potential also chose some of the relaxations' steps, but every structure here ends on DFT's own forces (at most 0.06 eV/Å, or 0.08 in the other relaxed methods). In PBEsol the lone adatom is a lower one, at another site or spin than the one that is printed, from a separate search for its diffusion in the same cell. The clusters had no such search, so that is left out of the agreement on the binding's sign.", "definitions": "A cluster is heaped if an atom sits on top of others, or stands over 1.2 Å above one and clearly further from the slab, so an upright one counts. Any other is called flat, and can be tilted, puckered or even three-dimensional. Either may be a saddle. One under which a bond of the slab has parted counts apart, as reacted. Reactions, alloying and defects weren't searched for. But for their difference, the energies are of the lower of flat and heaped, and a positive binding is a gain.", "known_errors": "This method missed our own marks against measurements. In r²SCAN+rVV10, dimers' binding on metals had a median error of 47% (0.09 eV; always guessing the measured median gives 34%), too strong in 6 of 14, with the right sign in 10 of 11 changes over 0.1 eV. Lone atoms' binding, nearly all on metals, had a median error of 26% (0.53 eV; always guessing the measured median gives 15%), too strong in 21 of 26, with the right sign in 48 of 62 changes over 0.1 eV. Whether the flat cluster of six is the lower gave the observed wetting in 50 of 59 pairs, and wrongly said 'wets' in 9 and 'does not wet' in 0, while guessing that metals alone are wetted gets 50. No nitride, silica or passivated face was among these. A search of twice the effort from another seed, on 25 random pairs of this sort, ended over 0.1 eV lower for 8 of 129 structures and as much higher for 1 (by at most 1.2 eV, or 11% of that one's binding against free atoms). It found 6 forms that the first hadn't, and missed 3. With a denser mesh (and a metal one layer thicker) or a wider sheet, the binding per atom of 12 clusters of four against free atoms moved by at most 0.09 eV (2%). Heaped less flat moved by at most 0.11 eV (10% of its mean size), but for one case whose new search missed the lowest heap, by 2.0 eV.", "doubts": ["Some of these results are doubtful; see the notes after them."], "energies_eV": {"binding per atom, against lone adatoms": {"r²SCAN+rVV10": 0.9, "PBEsol": 0.98, "rev-vdW-DF2": 0.92}, "binding of the last atom, against a lone adatom": {"r²SCAN+rVV10": 1.01, "PBEsol": 1.04, "rev-vdW-DF2": 0.9}, "energy per atom over the bulk metal": {"r²SCAN+rVV10": 2.13, "PBEsol": 2.11, "rev-vdW-DF2": 1.83}, "binding per atom, against free atoms": {"r²SCAN+rVV10": 2.0, "PBEsol": 1.97, "rev-vdW-DF2": 1.77}}, "agreement_on_the_sign": {"binding per atom, against lone adatoms": "all 2 methods agree"}, "forms_not_found": {"flat": "Of the flat structures that r²SCAN+rVV10 followed, 4 became heaped."}, "structures_in_r²SCAN+rVV10": {"surface_cell_ang": [[12.58, 0.0], [-6.29, 10.89]], "heaped": {"shape": "planar", "raised_atoms": 2, "distances_between_neighbours_ang": [2.26, 2.28, 2.34], "each_atom's_nearest_in_the_slab_ang": ["H 2.74, H 3.07", "H 3.29", "O 1.91"], "heights_over_the_clean_slab's_highest_atom_but_H_ang": [3.49, 3.79, 1.82], "largest_move_of_a_slab_atom_but_H_ang": 0.08, "bader_charge_e": -0.02, "atoms'_Hirshfeld_moments_muB": [-0.4, -0.4, -0.1], "moment_of_the_cell_muB": -1.0, "highest_filled_and_lowest_empty_level_on_the_mesh_from_the_vacuum_eV": [-3.86, -2.77], "binding_within_the_cluster_lifted_off_and_frozen_eV": 3.97, "binding_of_that_frozen_cluster_to_the_slab_eV": 2.04, "distance_to_its_periodic_image_ang": 10.3, "atoms_from_its_middle_ang": ["Cu -1.01 0.76 0.46", "Cu 0.59 -0.93 0.75", "Cu 0.42 0.17 -1.21"], "nearest_slab_atoms_ang": ["O 0.82 0.55 -3.04", "H -1.73 0.41 -2.16", "H 1.58 1.18 -3.07", "H -0.70 2.34 -2.15", "H 0.40 -2.38 -2.19", "O -1.80 0.11 -3.08", "O 0.04 -2.11 -3.04", "H 2.85 -1.31 -2.17", "Al 1.17 -1.03 -3.97", "O -0.88 2.54 -3.08", "Al -0.65 1.07 -4.29", "O 2.70 -1.47 -3.10"]}}, "lone_adatom": {"binding_against_the_free_atom_eV": {"r²SCAN+rVV10": 1.1, "PBEsol": 0.99, "rev-vdW-DF2": 0.85}, "in_r²SCAN+rVV10": {"each_atom's_nearest_in_the_slab_ang": ["O 1.96"], "heights_over_the_clean_slab's_highest_atom_but_H_ang": [1.93], "largest_move_of_a_slab_atom_but_H_ang": 0.07, "bader_charge_e": -0.03, "atoms'_Hirshfeld_moments_muB": [0.8], "moment_of_the_cell_muB": 1.0, "highest_filled_and_lowest_empty_level_on_the_mesh_from_the_vacuum_eV": [-3.99, -2.45]}}, "free_atom's_unpaired_electrons": {"r²SCAN+rVV10": 1.0, "PBEsol": 1.0, "rev-vdW-DF2": 1.0, "HSE06+D3(BJ)": 1.0}, "bulk_metal_cohesive_energy_eV": {"r²SCAN+rVV10": 4.14, "PBEsol": 4.08, "rev-vdW-DF2": 3.6}, "clean_slab_in_r²SCAN+rVV10": {"band_edges_from_the_vacuum_on_a_3x3_mesh_through_Gamma_eV": [-5.57, -0.57]}, "other_runs": "Those of the lone adatom, the clean slab and the other references are in this pair's record of two atoms, and each smaller cluster's in its own.", "notes_on_the_results": {"doubts": ["Under the flat cluster of 2, a slab atom over 4.5 Å away moved by 1.0 Å, so its energy may include a change of the surface itself.", "The lone adatom is only metastable. A separate search found one that stretches or opens a bond of the surface, and is more strongly bound by 0.23 eV in r²SCAN+rVV10 (17% of its binding)."]}, "run_times": ["relaxations with a learned potential, and not DFT, 3 runs (157 atoms): 1 to 23 s each on one shared H100.", "search for a cluster's structures on the learned potential PET-MAD-S v1.6.0 (157 atoms): 1,682 s on 8 vCPUs (AMD EPYC).", "search for a cluster's structures on the learned potential PET-OMat-S v1.0.0 (157 atoms): 1,828 s on 8 vCPUs (AMD EPYC).", "r²SCAN+rVV10 points of a first look at a cluster (first steps chosen on PET-MAD-S v1.6.0, corrected to them), in the DFT code, 8 runs (157 atoms): 137 to 369 s each on 8 vCPUs (AMD EPYC, Intel Xeon).", "r²SCAN+rVV10 points of a first look at a cluster (first steps chosen on PET-OMat-S v1.0.0, corrected to them), in the DFT code, 3 runs (157 atoms): 131 to 274 s each on 8 vCPUs (AMD EPYC, Intel Xeon).", "r²SCAN+rVV10 points of a first look at a cluster, in the DFT code, 2 runs (157 atoms): 163 to 296 s each on 8 vCPUs (Intel Xeon).", "r²SCAN+rVV10 points that relax a cluster, in the DFT code, 2 runs (157 atoms): 219 to 230 s each on 8 vCPUs (Intel Xeon).", "r²SCAN+rVV10 points that relax a cluster (first steps chosen on PET-MAD-S v1.6.0, corrected to them), in the DFT code, 2 runs (157 atoms): 182 to 713 s each on 8 vCPUs (Intel Xeon).", "r²SCAN+rVV10 points that relax a cluster, with the search for lower states, in the DFT code, 2 runs (157 atoms): 489 to 1,146 s each on 16 vCPUs (Intel Xeon).", "PBEsol points that relax a cluster, with the search for lower states, in the DFT code (157 atoms): 215 s on 16 vCPUs (AMD EPYC).", "rev-vdW-DF2 points that relax a cluster, with the search for lower states, in the DFT code (157 atoms): 328 s on 16 vCPUs (Intel Xeon).", "r²SCAN+rVV10 single points of a cluster lifted off its slab, with the search for lower states, in the DFT code (3 atoms): 193 s on 8 vCPUs (Intel Xeon)."]}